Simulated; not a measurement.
{"series": "Adsorption of compounds of Mo on hydroxylated monoclinic HfO₂(-111), with 2.3 terminal OH, 2.3 bridging OH and 2.3 H₂O per nm², beyond DFT", "what_changes": "the ligands", "about": "These values are gathered from the members' own records, and the series may have further members that aren't given here. A pair of members is compared in the methods that have both. The methods disagree on it if two put it in opposite orders, each by more than any stated margin, and it's otherwise too close to tell if one is within that margin. Signs are counted likewise. A percentage is null where the mean size is within the margin. Agreement between methods doesn't show that they're right.", "quantities": [{"quantity": "adsorption energy, in eV", "methods_and_checks": ["Plane-wave PAW DFT, with one adsorbate in a periodic slab's cell. A learned potential proposed the poses, r²SCAN+rVV10 relaxed the best, and the other functionals took its lowest structure, which they relaxed again on metals and left as it was elsewhere, so another form may be lower in them. Each value is for the lowest structure found in which the adsorbate stays whole, counted from the clean slab and the free adsorbate, and is negative for binding. A member that reacted in every start, or in effect in its lowest structure, is missing. Reactions weren't searched for and no barrier was calculated, so a member with no remark on a lower product may be only metastable too. Members can also differ in their cell, as each one's coverage shows, and unlike surfaces in their slab's thickness and in how fully they're ended. The methods beyond DFT are single points on r²SCAN+rVV10's structures. The RPA takes the whole slab and PBEsol's orbitals, and rSE adds renormalised single excitations. A CCSD(T)-corrected value is RPA+rSE's on the slab, or failing that r²SCAN+rVV10's, plus CCSD(T)'s difference from it on a capped cluster."], "members": [{"member": "MoO2Cl2", "note": "0.8 per nm²; O bonded to the surface's Hf at 2.19 Å, hydrogen-bonded, with 1 O–H bond of the slab opened; in r²SCAN+rVV10 its class is unchecked against measurements; in RPA+rSE its class is unchecked against measurements", "RPA+rSE": -2.48, "RPA": -1.89, "r²SCAN+rVV10": -2.31, "rev-vdW-DF2": -1.79, "RPBE-D3": -1.43, "HSE06-D3": -2.26, "ωB97M-V": -2.26}, {"member": "MoF6", "note": "0.8 per nm²; Mo bonded to the surface's O at 1.92 Å, hydrogen-bonded, with 1 Hf–O bond of the slab opened; in r²SCAN+rVV10 its class is unchecked against measurements; in RPA+rSE its class is unchecked against measurements", "RPA+rSE": -2.31, "RPA": -2.28, "r²SCAN+rVV10": -2.67, "rev-vdW-DF2": -1.86, "RPBE-D3": -1.22, "HSE06-D3": -2.37, "ωB97M-V": -2.56}, {"member": "Mo(CO)6", "note": "0.8 per nm²; O bonded to the surface's Hf at 2.58 Å, hydrogen-bonded; in r²SCAN+rVV10 its class is unchecked against measurements; in RPA+rSE its class is unchecked against measurements", "RPA+rSE": -0.65, "RPA": -0.51, "r²SCAN+rVV10": -0.67, "rev-vdW-DF2": -0.48, "RPBE-D3": -0.48, "HSE06-D3": -0.76, "ωB97M-V": -0.68}], "agreement": {"margin": 0.05, "all methods": {"on_each_member's_sign": {"agree": 3, "disagree": 0}, "on_each_pair's_order": {"agree": 2, "disagree": 1}}, "RPA against RPA+rSE": {"on_each_member's_sign": {"agree": 3, "disagree": 0}, "on_each_pair's_order": {"agree": 2, "disagree": 1}, "mean_difference": 0.253, "mean_absolute_difference_as_percent_of_the_mean_size": 14.0, "mean_absolute_difference_in_changes_between_members_as_percent_of_their_mean_size": 30.6}, "r²SCAN+rVV10 against RPA+rSE": {"on_each_member's_sign": {"agree": 3, "disagree": 0}, "on_each_pair's_order": {"agree": 2, "disagree": 1}, "mean_difference": -0.07, "mean_absolute_difference_as_percent_of_the_mean_size": 10.1, "mean_absolute_difference_in_changes_between_members_as_percent_of_their_mean_size": 29.0}, "rev-vdW-DF2 against RPA+rSE": {"on_each_member's_sign": {"agree": 3, "disagree": 0}, "on_each_pair's_order": {"agree": 2, "disagree": 1}, "mean_difference": 0.437, "mean_absolute_difference_as_percent_of_the_mean_size": 24.1, "mean_absolute_difference_in_changes_between_members_as_percent_of_their_mean_size": 28.4}, "RPBE-D3 against RPA+rSE": {"on_each_member's_sign": {"agree": 3, "disagree": 0}, "on_each_pair's_order": {"agree": 3, "disagree": 0}, "mean_difference": 0.77, "mean_absolute_difference_as_percent_of_the_mean_size": 42.5, "mean_absolute_difference_in_changes_between_members_as_percent_of_their_mean_size": 50.3}, "HSE06-D3 against RPA+rSE": {"on_each_member's_sign": {"agree": 3, "disagree": 0}, "on_each_pair's_order": {"agree": 2, "disagree": 1}, "mean_difference": 0.0167, "mean_absolute_difference_as_percent_of_the_mean_size": 7.2, "mean_absolute_difference_in_changes_between_members_as_percent_of_their_mean_size": 18.0}, "ωB97M-V against RPA+rSE": {"on_each_member's_sign": {"agree": 3, "disagree": 0}, "on_each_pair's_order": {"agree": 2, "disagree": 1}, "mean_difference": -0.02, "mean_absolute_difference_as_percent_of_the_mean_size": 9.2, "mean_absolute_difference_in_changes_between_members_as_percent_of_their_mean_size": 25.7}}}]}